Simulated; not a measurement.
{"series": "Diffusion of Au along grain boundaries of Cu (fcc)", "what_changes": "the boundary", "about": "These values are gathered from the members' own records, and the series may have further members that aren't given here. A pair of members is compared in the methods that have both. The methods disagree on it if two put it in opposite orders, each by more than any stated margin, and it's otherwise too close to tell if one is within that margin. Signs are counted likewise. A percentage is null where the mean size is within the margin. Agreement between methods doesn't show that they're right.", "quantities": [{"quantity": "activation energy in the easiest direction, in eV", "methods_and_checks": ["r²SCAN forms and saddles in the DFT code, from a learned potential's search, with the other methods as single points on those structures, scaled to their own lattices. They're at 0 K, with one defect in a small periodic cell. Each activation energy counts from the lowest state in its own cell, so a boundary that binds the mover can have a higher one than the crystal and still carry more. H, B, C, N and O were made to travel only as interstitials. This sort missed its lab check, of activation energies in metals. Differences between guests in one metal were off by 0.41 eV, or 148% of their measured size. Differences between metals' self-diffusion were off by 0.50 eV, or 54% of their measured size. Most guests' measurements are of the triple product, which includes segregation, and were compared with the route's top over the guest in the perfect crystal. The median of three of our higher-energy boundaries stood for a polycrystal. Each was taken in its easiest direction, though a real polycrystal needs the harder ones too."], "members": [{"member": "Σ3 (111)[1-10] symmetric tilt boundary", "r²SCAN": 1.79, "PBEsol": 1.91, "RPBE": 1.55}, {"member": "Σ11 (113)[1-10] symmetric tilt boundary", "r²SCAN": 1.33, "PBEsol": 1.43, "RPBE": 1.14}, {"member": "Σ3 (112)[1-10] symmetric tilt boundary", "note": "For Au as an interstitial, or on a site beside an interstitial Cu atom, at the boundary: in its lowest form the two sides have sheared by 0.6 Å, which one defect couldn't do to a wide boundary, so its energy depends on the cell's coverage.", "r²SCAN": 1.31, "PBEsol": 1.41, "RPBE": 1.11}, {"member": "Σ9 (221)[1-10] symmetric tilt boundary", "note": "For Au in place of Cu, with one Cu vacancy, at the boundary: its highest hop along [1-10] moves 4 atoms at once, by 7.1 Å in all, in a cell only 9.1 Å wide, so its barrier may depend on that width.", "r²SCAN": 0.95, "PBEsol": 1.02, "RPBE": 0.83}, {"member": "Σ5 (310)[001] symmetric tilt boundary", "r²SCAN": 1.45, "PBEsol": 1.48, "RPBE": 1.2}, {"member": "Σ5 (210)[001] symmetric tilt boundary", "r²SCAN": 1.3, "PBEsol": 1.34, "RPBE": 1.06}], "agreement": {"margin": 0.05, "all methods": {"on_each_member's_sign": {"agree": 6, "disagree": 0}, "on_each_pair's_order": {"agree": 11, "disagree": 0, "too_close_to_tell": 4}}, "PBEsol against r²SCAN": {"on_each_member's_sign": {"agree": 6, "disagree": 0}, "on_each_pair's_order": {"agree": 11, "disagree": 0, "too_close_to_tell": 4}, "mean_difference": 0.0767, "mean_absolute_difference_as_percent_of_the_mean_size": 5.7, "mean_absolute_difference_in_changes_between_members_as_percent_of_their_mean_size": 14.1}, "RPBE against r²SCAN": {"on_each_member's_sign": {"agree": 6, "disagree": 0}, "on_each_pair's_order": {"agree": 12, "disagree": 0, "too_close_to_tell": 3}, "mean_difference": -0.207, "mean_absolute_difference_as_percent_of_the_mean_size": 15.3, "mean_absolute_difference_in_changes_between_members_as_percent_of_their_mean_size": 18.0}}}, {"quantity": "segregation energy of the lowest state, in eV (negative where it's bound)", "methods_and_checks": ["r²SCAN forms and saddles in the DFT code, from a learned potential's search, with the other methods as single points on those structures, scaled to their own lattices. They're at 0 K, with one defect in a small periodic cell. Each activation energy counts from the lowest state in its own cell, so a boundary that binds the mover can have a higher one than the crystal and still carry more. H, B, C, N and O were made to travel only as interstitials. This sort missed its lab check, of activation energies in metals. Differences between guests in one metal were off by 0.41 eV, or 148% of their measured size. Differences between metals' self-diffusion were off by 0.50 eV, or 54% of their measured size. Most guests' measurements are of the triple product, which includes segregation, and were compared with the route's top over the guest in the perfect crystal. The median of three of our higher-energy boundaries stood for a polycrystal. Each was taken in its easiest direction, though a real polycrystal needs the harder ones too."], "members": [{"member": "Σ3 (111)[1-10] symmetric tilt boundary", "r²SCAN": 0.0, "PBEsol": 0.0, "RPBE": 0.0}, {"member": "Σ11 (113)[1-10] symmetric tilt boundary", "r²SCAN": -0.26, "PBEsol": -0.25, "RPBE": -0.2}, {"member": "Σ3 (112)[1-10] symmetric tilt boundary", "note": "For Au as an interstitial, or on a site beside an interstitial Cu atom, at the boundary: in its lowest form the two sides have sheared by 0.6 Å, which one defect couldn't do to a wide boundary, so its energy depends on the cell's coverage.", "r²SCAN": -0.23, "PBEsol": -0.23, "RPBE": -0.18}, {"member": "Σ9 (221)[1-10] symmetric tilt boundary", "note": "For Au in place of Cu, with one Cu vacancy, at the boundary: its highest hop along [1-10] moves 4 atoms at once, by 7.1 Å in all, in a cell only 9.1 Å wide, so its barrier may depend on that width.", "r²SCAN": -0.23, "PBEsol": -0.22, "RPBE": -0.17}, {"member": "Σ5 (310)[001] symmetric tilt boundary", "r²SCAN": -0.68, "PBEsol": -0.68, "RPBE": -0.52}, {"member": "Σ5 (210)[001] symmetric tilt boundary", "r²SCAN": -0.61, "PBEsol": -0.58, "RPBE": -0.47}], "agreement": {"margin": 0.05, "all methods": {"on_each_member's_sign": {"agree": 5, "disagree": 0, "too_close_to_tell": 1}, "on_each_pair's_order": {"agree": 11, "disagree": 0, "too_close_to_tell": 4}}, "PBEsol against r²SCAN": {"on_each_member's_sign": {"agree": 5, "disagree": 0, "too_close_to_tell": 1}, "on_each_pair's_order": {"agree": 12, "disagree": 0, "too_close_to_tell": 3}, "mean_difference": 0.00833, "mean_absolute_difference_as_percent_of_the_mean_size": 2.5, "mean_absolute_difference_in_changes_between_members_as_percent_of_their_mean_size": 4.2}, "RPBE against r²SCAN": {"on_each_member's_sign": {"agree": 5, "disagree": 0, "too_close_to_tell": 1}, "on_each_pair's_order": {"agree": 11, "disagree": 0, "too_close_to_tell": 4}, "mean_difference": 0.0783, "mean_absolute_difference_as_percent_of_the_mean_size": 23.4, "mean_absolute_difference_in_changes_between_members_as_percent_of_their_mean_size": 23.4}}}, {"quantity": "activation energy in the easiest direction less the perfect crystal's, in eV", "methods_and_checks": ["r²SCAN forms and saddles in the DFT code, from a learned potential's search, with the other methods as single points on those structures, scaled to their own lattices. They're at 0 K, with one defect in a small periodic cell. Each activation energy counts from the lowest state in its own cell, so a boundary that binds the mover can have a higher one than the crystal and still carry more. H, B, C, N and O were made to travel only as interstitials. This sort missed its lab check, of activation energies in metals. Differences between guests in one metal were off by 0.41 eV, or 148% of their measured size. Differences between metals' self-diffusion were off by 0.50 eV, or 54% of their measured size. Most guests' measurements are of the triple product, which includes segregation, and were compared with the route's top over the guest in the perfect crystal. The median of three of our higher-energy boundaries stood for a polycrystal. Each was taken in its easiest direction, though a real polycrystal needs the harder ones too."], "members": [{"member": "Σ3 (111)[1-10] symmetric tilt boundary", "r²SCAN": -0.01, "PBEsol": -0.02, "RPBE": -0.02}, {"member": "Σ11 (113)[1-10] symmetric tilt boundary", "r²SCAN": -0.46, "PBEsol": -0.5, "RPBE": -0.43}, {"member": "Σ3 (112)[1-10] symmetric tilt boundary", "note": "For Au as an interstitial, or on a site beside an interstitial Cu atom, at the boundary: in its lowest form the two sides have sheared by 0.6 Å, which one defect couldn't do to a wide boundary, so its energy depends on the cell's coverage.", "r²SCAN": -0.49, "PBEsol": -0.52, "RPBE": -0.46}, {"member": "Σ9 (221)[1-10] symmetric tilt boundary", "note": "For Au in place of Cu, with one Cu vacancy, at the boundary: its highest hop along [1-10] moves 4 atoms at once, by 7.1 Å in all, in a cell only 9.1 Å wide, so its barrier may depend on that width.", "r²SCAN": -0.85, "PBEsol": -0.91, "RPBE": -0.74}, {"member": "Σ5 (310)[001] symmetric tilt boundary", "r²SCAN": -0.34, "PBEsol": -0.45, "RPBE": -0.36}, {"member": "Σ5 (210)[001] symmetric tilt boundary", "r²SCAN": -0.5, "PBEsol": -0.59, "RPBE": -0.51}], "agreement": {"margin": 0.05, "all methods": {"on_each_member's_sign": {"agree": 5, "disagree": 0, "too_close_to_tell": 1}, "on_each_pair's_order": {"agree": 11, "disagree": 0, "too_close_to_tell": 4}}, "PBEsol against r²SCAN": {"on_each_member's_sign": {"agree": 5, "disagree": 0, "too_close_to_tell": 1}, "on_each_pair's_order": {"agree": 11, "disagree": 0, "too_close_to_tell": 4}, "mean_difference": -0.0567, "mean_absolute_difference_as_percent_of_the_mean_size": 12.8, "mean_absolute_difference_in_changes_between_members_as_percent_of_their_mean_size": 14.9}, "RPBE against r²SCAN": {"on_each_member's_sign": {"agree": 5, "disagree": 0, "too_close_to_tell": 1}, "on_each_pair's_order": {"agree": 12, "disagree": 0, "too_close_to_tell": 3}, "mean_difference": 0.0217, "mean_absolute_difference_as_percent_of_the_mean_size": 7.9, "mean_absolute_difference_in_changes_between_members_as_percent_of_their_mean_size": 17.2}}}, {"quantity": "activation energy of that mover's dilute flux in the easiest direction less the perfect crystal's, in eV (with the segregation energy counted)", "methods_and_checks": ["r²SCAN forms and saddles in the DFT code, from a learned potential's search, with the other methods as single points on those structures, scaled to their own lattices. They're at 0 K, with one defect in a small periodic cell. Each activation energy counts from the lowest state in its own cell, so a boundary that binds the mover can have a higher one than the crystal and still carry more. H, B, C, N and O were made to travel only as interstitials. This sort missed its lab check, of activation energies in metals. Differences between guests in one metal were off by 0.41 eV, or 148% of their measured size. Differences between metals' self-diffusion were off by 0.50 eV, or 54% of their measured size. Most guests' measurements are of the triple product, which includes segregation, and were compared with the route's top over the guest in the perfect crystal. The median of three of our higher-energy boundaries stood for a polycrystal. Each was taken in its easiest direction, though a real polycrystal needs the harder ones too."], "members": [{"member": "Σ3 (111)[1-10] symmetric tilt boundary", "r²SCAN": 0.0, "PBEsol": -0.02, "RPBE": -0.01}, {"member": "Σ11 (113)[1-10] symmetric tilt boundary", "r²SCAN": -0.72, "PBEsol": -0.76, "RPBE": -0.63}, {"member": "Σ3 (112)[1-10] symmetric tilt boundary", "note": "For Au as an interstitial, or on a site beside an interstitial Cu atom, at the boundary: in its lowest form the two sides have sheared by 0.6 Å, which one defect couldn't do to a wide boundary, so its energy depends on the cell's coverage.", "r²SCAN": -0.72, "PBEsol": -0.75, "RPBE": -0.64}, {"member": "Σ9 (221)[1-10] symmetric tilt boundary", "note": "For Au in place of Cu, with one Cu vacancy, at the boundary: its highest hop along [1-10] moves 4 atoms at once, by 7.1 Å in all, in a cell only 9.1 Å wide, so its barrier may depend on that width.", "r²SCAN": -1.08, "PBEsol": -1.13, "RPBE": -0.91}, {"member": "Σ5 (310)[001] symmetric tilt boundary", "r²SCAN": -1.02, "PBEsol": -1.13, "RPBE": -0.88}, {"member": "Σ5 (210)[001] symmetric tilt boundary", "r²SCAN": -1.11, "PBEsol": -1.17, "RPBE": -0.97}], "agreement": {"margin": 0.05, "all methods": {"on_each_member's_sign": {"agree": 5, "disagree": 0, "too_close_to_tell": 1}, "on_each_pair's_order": {"agree": 11, "disagree": 0, "too_close_to_tell": 4}}, "PBEsol against r²SCAN": {"on_each_member's_sign": {"agree": 5, "disagree": 0, "too_close_to_tell": 1}, "on_each_pair's_order": {"agree": 11, "disagree": 0, "too_close_to_tell": 4}, "mean_difference": -0.0517, "mean_absolute_difference_as_percent_of_the_mean_size": 6.7, "mean_absolute_difference_in_changes_between_members_as_percent_of_their_mean_size": 7.9}, "RPBE against r²SCAN": {"on_each_member's_sign": {"agree": 5, "disagree": 0, "too_close_to_tell": 1}, "on_each_pair's_order": {"agree": 12, "disagree": 0, "too_close_to_tell": 3}, "mean_difference": 0.102, "mean_absolute_difference_as_percent_of_the_mean_size": 13.5, "mean_absolute_difference_in_changes_between_members_as_percent_of_their_mean_size": 16.3}}}]}